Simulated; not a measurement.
{"title": "Diffusion of Mg through HfN, as an interstitial", "series": ["Guests in HfN, between the sites", "Mg in conducting nitrides, between the sites"], "method": "Plane-wave PAW DFT in our DFT code, in a neutral periodic cell of the ideal crystal, of fixed size, at 0 K, with no zero-point energy or spin–orbit coupling. The learned potential PET-OMat-S 1.0 proposed starting structures, and gives none of the values. r²SCAN relaxed them with quicker settings: a 2×2×2 k-mesh, a smearing of 0.2 eV, coarser grids, larger cores for a host's late metals, and plane waves that fade out around 390 eV. r²SCAN's energies are single points at those structures, on a 6×6×6 mesh (interpolated from a coarser one) with that cutoff at 510 eV and a search for lower electronic and magnetic states, and are extrapolated from a smearing of 0.1 eV to none. PBEsol, RPBE and optB86b-vdW gave single points on the coarse mesh, with spin only where r²SCAN has moments and with those structures stretched to each one's own lattice, and take r²SCAN's correction for the mesh.", "search": "The potential found 6 forms and tried 29 paths between them. r²SCAN then made 9 relaxations, screened the saddles that could matter by single points, and made 1 climbing-image elastic band, from bent starts. No saddle's vibrations were calculated. The search lets the guest push out a host atom that stays near, but adds no other defect to the ideal crystal. This is diffusion through the perfect lattice, while in a real film grain boundaries are often much faster.", "definitions": "The migration barrier is the highest saddle of the lowest path found on which the guest can travel without end, over the defect's lowest form. The highest saddle over the guest's own element is the solution energy plus the barrier. The guest comes from hexagonal close-packed Mg. A relaxation volume is by how much the defect would swell a free crystal, and directions are on the conventional cell's three axes.", "known_errors": "Interstitials' barriers in compounds haven't been checked against measurements. In tests, a final mesh 1.6 times as dense moved 9 barriers by 0.01 eV on average (0.4% of their size, and 0.03 eV at most), and 21 vacancies' formation energies by 0.03 eV on average (1.4% of their size, and 0.13 eV at most). Cells of twice the size moved 14 barriers by 0.09 eV on average (3.0% of their size, and 0.39 eV at most), and 12 vacancies' formation energies by 0.07 eV on average (2.3% of their size, and 0.29 eV at most). VASP in our DFT code's place moved 7 barriers by 0.01 eV on average (0.3% of their size, and 0.02 eV at most), and 4 vacancies' formation energies by 0.01 eV on average (0.3% of their size, and 0.02 eV at most). The search can miss a lower path or form. Of 53 routes that a test searched again, twice as hard and with other potentials, 4 ended with a saddle or a resting form over 0.1 eV lower, and 2 with one that much higher, by up to 23% of the barrier. ", "host": {"name": "HfN", "structure": "rock salt", "space_group": "Fm-3m (225)", "r²SCAN lattice constants, Å": [4.526, 4.526, 4.526], "r²SCAN bulk modulus, GPa": 282, "supercell": "128 sites, at least 12.8 Å from their images", "formation energy, eV per atom": {"r²SCAN": -1.88, "PBEsol": -1.88, "RPBE": -1.46, "optB86b-vdW": -1.88}, "r²SCAN mean Bader charges, e": {"Hf": 2.02, "N": -2.02}, "r²SCAN chemical potentials, in eV from the pure elements'": {"Hf-rich (where N vacancies cost nothing)": {"Hf": -0.43, "N": -3.33}, "N-rich (where Hf vacancies cost nothing)": {"Hf": -1.31, "N": -2.44}}}, "values": {"migration barrier, eV": {"r²SCAN": 1.81, "PBEsol": 1.8, "RPBE": 1.6, "optB86b-vdW": 1.77}, "solution energy, eV": {"r²SCAN": 9.73, "PBEsol": 9.78, "RPBE": 9.52, "optB86b-vdW": 9.54}, "highest saddle over the guest's own element, eV": {"r²SCAN": 11.55, "PBEsol": 11.57, "RPBE": 11.13, "optB86b-vdW": 11.31}, "directions": "That barrier is for travel in all three dimensions.", "agreement": "r²SCAN, PBEsol, RPBE and optB86b-vdW put the migration barrier from 1.60 to 1.81 eV, a spread of 12% of r²SCAN's value."}, "rates": {"about": "Each is log₁₀ of a rate in s⁻¹, as ν exp(−E/kT) with that functional's energy. ν is 8.3 THz, the frequency in a sine-shaped well of the limiting hop's r²SCAN height, length and mass. That leaves out the entropy and the number of equivalent hops, which can add two or more decades, and an error of 0.1 eV is 0.75 decades at 400 °C.", "one interstitial's passages over the highest saddle": {"100 °C": {"r²SCAN": -11.6, "PBEsol": -11.4, "RPBE": -8.7, "optB86b-vdW": -11.0}, "400 °C": {"r²SCAN": -0.7, "PBEsol": -0.5, "RPBE": 0.9, "optB86b-vdW": -0.3}, "800 °C": {"r²SCAN": 4.4, "PBEsol": 4.5, "RPBE": 5.4, "optB86b-vdW": 4.6}}}, "the lowest form, in r²SCAN": {"form": "The guest lies off the sites, 1.95 Å from the nearest.", "guest's nearest atoms' distances, Å": {"N": [1.95, 1.95, 1.95, 1.96], "Hf": [2.36, 2.36, 2.36, 2.36]}, "guest's Bader charge, e": 1.6, "guest's Bader volume, Å³": 3.7, "guest's moment, μB": 0.0, "relaxation volume, Å³": 17.6, "atoms around the guest (x y z from it, Å)": "N 1.12 1.12 -1.14; N -1.14 1.12 1.12; N 1.12 -1.14 1.12; N -1.13 -1.13 -1.13; Hf 1.36 1.36 1.36; Hf -1.37 1.35 -1.37; Hf 1.36 -1.37 -1.37; Hf -1.37 -1.37 1.36"}, "the highest saddle, in r²SCAN": {"on a hop in which": "the guest moves 2.25 Å", "guest's nearest atoms' distances, Å": {"N": [1.86, 1.86], "Hf": [2.24, 2.25]}, "guest's Bader charge, e": 1.57, "guest's Bader volume, Å³": 4.3, "guest's moment, μB": 0.0, "relaxation volume, Å³": 20.9, "atoms around the guest (x y z from it, Å)": "N 1.29 0.00 -1.33; N -1.33 0.00 1.30; Hf 1.58 0.00 1.58; Hf -1.59 0.00 -1.59; N 1.12 2.13 1.12; N 1.12 -2.15 1.12; N -1.14 -2.14 -1.14; N -1.15 2.15 -1.15; Hf 1.17 2.30 -1.18; Hf 1.16 -2.30 -1.19; Hf -1.18 2.30 1.17; Hf -1.19 -2.30 1.16"}, "path": {"about": "Energies here are r²SCAN's with the quicker settings, over form A, which is the lowest with the final ones. These hops can be repeated without end, and each round advances the guest by 2.26 Å along [1 0 0] on average.", "forms": {"A": {"energy, eV": 0.0, "form": "The guest lies off the sites, 1.95 Å from the nearest."}}, "hops": [{"from": "A", "to": "A", "in which": "the guest moves 2.25 Å", "top, eV": 1.76}]}, "run_times": ["r²SCAN relaxation of the perfect supercell, in our DFT code (128 atoms): 129 s on 16 vCPUs (AMD EPYC).", "r²SCAN single points at the full cutoff, on the fine mesh with a search for lower electronic states, and on the coarse mesh, in our DFT code, 3 runs (128 to 129 atoms): 49 to 58 s each on one H100.", "single points in PBEsol, RPBE, optB86b-vdW, in our DFT code (128 atoms): 206 s on 8 vCPUs (AMD EPYC).", "relaxations of a reference crystal or molecule in each functional, in our DFT code, 8 runs (2 atoms): 6 to 22 s each on 8 vCPUs (AMD EPYC).", "a search for forms and paths with the learned potential PET-OMat-S 1.0, which only proposes structures (129 atoms): 394 s on 8 vCPUs (AMD EPYC).", "a stretch of the search for the lowest path, which is many r²SCAN relaxations and elastic bands, in our DFT code (129 atoms): 86 s on one H100.", "single points in PBEsol, RPBE, optB86b-vdW, in our DFT code (129 atoms): 21 s on one H100."]}